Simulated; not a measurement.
{"formula": "Sr7Ni", "space_group": "C2/c", "property": "Bader charges", "method": {"name": "r²SCAN, with Bader's analysis of the density", "program": "our DFT code", "known_error": "In our tests on over 100 crystals, our DFT code's and VASP's mean charges of an element differed by 0.01 e in the median, and by about 0.3 e at most, in perchlorates, where our DFT code's match a calculation with all the electrons."}, "notes": ["Sites are numbered by element in the order of the structure's list, and are given only where an element's atoms differ by 0.05 e or more.", "A Bader charge is not an oxidation state: in a salt it's usually smaller, and in an alloy it also counts how the atoms share the space.", "Our own script averages the atoms' charges, and gives any maximum of the density on a bond between two like atoms of a non-metal or metalloid to those atoms.", "The remaining notes are on the crystal's structure and ground state.", "r²SCAN can give a metal moments that are too large, or that the real one lacks, and can choose the wrong order."], "caution": "Some of these results are doubtful; see the notes after them.", "structure": {"cell": {"a": 14.855, "b": 7.438, "c": 14.713, "beta": 102.35}, "sites": [["Sr", "4e", 0, 0.0899, 0.25], ["Sr", "8f", 0.077, 0.4091, 0.8952], ["Sr", "8f", 0.1472, 0.072, 0.5353], ["Sr", "8f", 0.2143, 0.4115, 0.1722], ["Ni", "4c", 0.25, 0.25, 0]], "relaxed_in": "r²SCAN", "starting_structure": "a guess, made by putting other elements into another crystal's structure, and relaxing or resizing it with learned potentials"}, "values": {"mean_charges_e": null}, "ground_state": {"method": "r²SCAN", "program": "our DFT code", "energy_above_hull_meV_per_atom": 12, "magnetic_order": "ferromagnetic", "kind_of_order_is_decided_in_this_method": false}, "notes_on_the_results": {"notes": ["A run for this analysis departs from the ground state's: a moment differs by 0.47 μB. So one of the two isn't converged, or they are in different states. For that reason its figures, which follow, don't count as the crystal's values.", "Bader charges, in e, as each element's mean: Sr +0.41 and Ni −2.90.", "Where an element's atoms differ, their charges by site are: Sr1 −0.60, Sr2 +0.53, Sr3 +0.62 and Sr4 +0.60.", "The atoms' regions have mean volumes, in Å³, of: Sr 47.7 and Ni 63.0."]}, "run_times": {"this_property": ["Our DFT code, r²SCAN single point with Bader charges, 2 runs (16 atoms, 144 k-points, spin-polarised): 9.8 to 11 min each on 16 vCPUs (AMD EPYC)."]}}